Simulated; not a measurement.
{"formula": "Pd5GeSi", "space_group": "P4/mmm", "property": "plasma frequency and Fermi velocity", "method": {"name": "r²SCAN", "program": "The DFT code and BoltzTraP2 26.3.1", "known_error": "In our tests on 28 metals, its plasma frequencies missed the measured ones by 13% in the median and were mostly too high, most of all in the magnets Fe and FeSn, at 1.7 and 2.6 times the measured."}, "notes": ["BoltzTraP2 interpolated the bands from 192 irreducible k-points. The sums over the Fermi surface are at 300 K, without spin–orbit coupling. The plasma frequency is Drude's, unscreened. All electrons are taken to have one mean free path λ, which isn't calculated. Correlations that make electrons heavier are left out."], "structure": {"cell": {"a": 3.919, "c": 6.816}, "sites": [["Pd", "1a", 0, 0, 0], ["Pd", "4i", 0, 0.5, 0.2892], ["Ge", "1c", 0.5, 0.5, 0], ["Si", "1b", 0, 0, 0.5]], "relaxed_in": "r²SCAN", "starting_structure": "a guess, made by putting other elements into another crystal's structure, and relaxing or resizing it with learned potentials"}, "values": {"plasma_frequency_eV": 3.36, "rms_fermi_velocity_1e5_m_per_s": 6.67, "resistivity_times_mean_free_path_1e-16_ohm_m2": 30.3, "lowest_plasma_frequency_eV": 3.31, "highest_plasma_frequency_eV": 3.45, "resistivity_times_mean_free_path_along_best_axis_1e-16_ohm_m2": 27.7, "resistivity_times_mean_free_path_along_worst_axis_1e-16_ohm_m2": 31.7}, "ground_state": {"method": "r²SCAN", "program": "dft", "energy_above_hull_meV_per_atom": 54, "magnetic_order": "none"}, "notes_on_the_results": {"notes": ["The plasma frequency is 3.31 eV in the ab plane and 3.45 along c, with a root mean square of 3.36. On their own k-mesh, these sums have 0.14 states per eV and atom at the Fermi level.", "The resistivity times λ is 31.7 × 10⁻¹⁶ Ω m² in the ab plane and 27.7 along c, with a harmonic mean of 30.3."]}, "run_times": {"this_property": ["r²SCAN single point with band energies, 2 runs (7 atoms, 392 k-points): 12 s (bands at 84 k-points) and 13 s (bands at 192 k-points) on 4 vCPUs (AMD EPYC).", "r²SCAN single point with band energies (7 atoms, 392 k-points, bands at 320 k-points): 9 s on 16 vCPUs (AMD EPYC).", "BoltzTraP2, band interpolation and Boltzmann transport, 2 runs (7 atoms, 5 bands): 9 s (84 irreducible k-points) and 10 s (192 irreducible k-points) on 4 vCPUs (AMD EPYC).", "Together these used 5.3 vCPU-minutes."]}}